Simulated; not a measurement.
{"formula": "Ta3Ru4Zn", "space_group": "P4/mmm", "property": "plasma frequency and Fermi velocity", "method": {"name": "r²SCAN", "program": "The DFT code and BoltzTraP2 26.3.1", "known_error": "In our tests on 28 metals, its plasma frequencies missed the measured ones by 13% in the median and were mostly too high, most of all in the magnets Fe and FeSn, at 1.7 and 2.6 times the measured."}, "notes": ["BoltzTraP2 interpolated the bands from 1056 irreducible k-points. The sums over the Fermi surface are at 300 K, without spin–orbit coupling. The plasma frequency is Drude's, unscreened. All electrons are taken to have one mean free path λ, which isn't calculated. Correlations that make electrons heavier are left out."], "values": {"plasma_frequency_eV": 3.39, "rms_fermi_velocity_1e5_m_per_s": 3.63, "resistivity_times_mean_free_path_1e-16_ohm_m2": 17.8, "lowest_plasma_frequency_eV": 3.21, "highest_plasma_frequency_eV": 3.47, "resistivity_times_mean_free_path_along_best_axis_1e-16_ohm_m2": 16.8, "resistivity_times_mean_free_path_along_worst_axis_1e-16_ohm_m2": 20.2}, "structure": {"cell": {"a": 4.406, "c": 6.211}, "sites": [["Ta", "1a", 0, 0, 0], ["Ta", "1b", 0, 0, 0.5], ["Ta", "1c", 0.5, 0.5, 0], ["Ru", "4i", 0, 0.5, 0.2515], ["Zn", "1d", 0.5, 0.5, 0.5]], "relaxed_in": "r²SCAN", "starting_structure": "a guess, made by putting other elements into another crystal's structure, and relaxing or resizing it with learned potentials"}, "ground_state": {"method": "r²SCAN", "program": "dft", "energy_above_hull_meV_per_atom": 0, "magnetic_order": "none"}, "notes_on_the_results": {"notes": ["The plasma frequency is 3.47 eV in the ab plane and 3.21 along c, with a root mean square of 3.39. On their own k-mesh, these sums have 0.50 states per eV and atom at the Fermi level.", "The resistivity times λ is 16.8 × 10⁻¹⁶ Ω m² in the ab plane and 20.2 along c, with a harmonic mean of 17.8."]}, "run_times": {"this_property": ["r²SCAN single point with band energies, 2 runs (8 atoms, 392 k-points): 13 s (bands at 75 k-points) and 18 s (bands at 168 k-points) on 4 vCPUs (AMD EPYC).", "r²SCAN single point with band energies, 5 runs (8 atoms, 392 k-points): from 9 s (bands at 396 k-points) to 20 s (bands at 1,056 k-points) on 16 vCPUs (AMD EPYC), summing to 61 s.", "BoltzTraP2, band interpolation and Boltzmann transport, 4 runs (8 atoms): from 6 s (9 bands, 75 irreducible k-points) to 13 s (8 bands, 1,056 irreducible k-points) on 4 vCPUs (AMD EPYC), summing to 34 s.", "Together these used 21 vCPU-minutes."]}}